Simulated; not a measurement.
{"series": "The midpoint of the slip by 1/2[1 -1 1] on (1 1 0) in bcc Mo(1−x)Re(x)", "what_changes": "the composition", "about": "These values are gathered from the members' own records, and the series may have further members that aren't given here. A pair of members is compared in the methods that have both. The methods disagree on it if two put it in opposite orders, each by more than any stated margin, and it's otherwise too close to tell if one is within that margin. Signs are counted likewise. A percentage is null where the mean size is within the margin. Agreement between methods doesn't show that they're right.", "quantities": [{"quantity": "the fault's energy, in mJ/m²", "methods_and_checks": ["r²SCAN relaxed a member in the DFT code, with plane waves and PAW, and any other functional is a single point on that structure, scaled to its own volume but for HSE06 and TASK. The energy of slip hasn't been checked against measurements."], "members": [{"member": "x = 0", "r2SCAN": 1560.0, "PBEsol": 1492.0, "RPBE": 1377.0}, {"member": "x = 0.167", "note": "Its 3 quasirandom cells span 2.8 mJ/m².", "r2SCAN": 1371.0, "PBEsol": 1296.0, "RPBE": 1192.0}, {"member": "x = 0.333", "note": "Its 3 quasirandom cells span 2.5 mJ/m².", "r2SCAN": 1188.0, "PBEsol": 1111.0, "RPBE": 1013.0}], "agreement": {"margin": 3.0, "all methods": {"on_each_member's_sign": {"agree": 3, "disagree": 0}, "on_each_pair's_order": {"agree": 3, "disagree": 0}}, "PBEsol against r2SCAN": {"on_each_member's_sign": {"agree": 3, "disagree": 0}, "on_each_pair's_order": {"agree": 3, "disagree": 0}, "mean_difference": -73.3, "mean_absolute_difference_as_percent_of_the_mean_size": 5.3, "mean_absolute_difference_in_changes_between_members_as_percent_of_their_mean_size": 2.4}, "RPBE against r2SCAN": {"on_each_member's_sign": {"agree": 3, "disagree": 0}, "on_each_pair's_order": {"agree": 3, "disagree": 0}, "mean_difference": -179.0, "mean_absolute_difference_as_percent_of_the_mean_size": 13.0, "mean_absolute_difference_in_changes_between_members_as_percent_of_their_mean_size": 2.2}}}]}